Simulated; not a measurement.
{"material": "R-3m Bi₂Te₃(0001) on P6₃/mmc InSe(0001)", "family": "junctions of semiconductors and insulators", "design": {"substrate": "InSe", "film": "Bi2Te3", "fit": 1}, "method": "One abrupt interface between two stoichiometric slabs in vacuum, at 0 K, with the film strained to the substrate. Indices are on the axes of each space group's standard setting. Each crystal was relaxed beforehand in r²SCAN+rVV10 in VASP. The learned potential PET-MAD ranked its faces and endings, and with D3 chose the arrangement, and but for magnetic metals and some other magnets set the film's thinning and inner displacements and each slab's far face, which DFT holds as they are. r²SCAN+rVV10 in our DFT code (PAW, 480 eV, dipole correction) relaxed up to 6 Å on each side of the interface, and the same atoms of each slab alone, for up to three pairs of endings. The values are those of the pair with the highest work of separation less the cost of its two cuts, which is the potential's less what the bare slabs gain in DFT. Band edges are those of the unstrained bulk crystals in HSE06, plus any spin–orbit shift, lined up by the atoms' potentials in each slab's middle, and followed to the interface along any field there. The spin–orbit shifts of Bi₂Te₃ are HSE06's own, on that build. They're how far the whole zone's edges move, against the mean potential, when the coupling is turned on. The spin–orbit shifts of InSe are from r²SCAN in VASP.", "check_against_measurements": {"summary": "The valence offsets were compared with published measurements on 103 pairs, whatever face was measured, and the conduction offsets on 40, many of them derived from measured gaps. They were 0.91 and 0.93 eV off (root mean square). Half of the valence offsets were within 0.38 eV, but 19 missed by over 1 eV, and the worst by 3.9 eV. Sorted afterwards, those with a face that is said to be made neutral by a partly filled plane, or with a warning of a field, did no better than predicting no change, and those with a gap of over 6 eV were about 1.2 eV off. The work and the dipole are unchecked. About a fifth of the library was added after this comparison: most of its magnets, ordered alloys and semimetals, every crystal of over 24 atoms, and those with Pr, Nd or a noble gas.", "properties": {"valence offset": {"bar": "missed, with a mean error in a change of 0.92 eV, against a bar of 0.35 and 1.76 for predicting no change", "least_change_taken_as_resolved": "0.95 eV"}, "conduction offset": {"bar": "missed, with a mean error in a change of 0.70 eV, against a bar of 0.35 and 1.42 for predicting no change", "least_change_taken_as_resolved": "0.95 eV"}}}, "known_limit": "Our DFT code often warns that a k-mesh, which is shifted off Γ, lacks the crystal's symmetry. For 107 bulk crystals with that warning, the HSE06 gaps were within 0.1 eV of VASP's. Its effect on the slabs is untested.", "warnings": ["Nothing tests how far the two crystals would react in time, or whether this interface could be grown. Other faces, endings or oxygen contents can give very different values."], "caution": "Some of these results are doubtful; see the notes after them.", "substrate": {"formula": "InSe", "space_group": "P6_3/mmc", "lattice_lengths_A": [4.026, 4.026, 16.911], "face": "(0001)", "cells_in_the_ending": 1, "outer_planes_before_relaxing": "Se, In at 1.3 Å", "on_the_relaxed_bare_face": "each element's outermost atom lies at a depth of 0.0 Å for Se and 1.3 Å for In", "hse06_gap_eV": 1.12, "r2scan_rvv10_gap_without_spin_orbit_coupling_eV": 0.81, "spin_orbit_coupling_included": true, "bare_ionisation_energy_eV": 5.69, "bare_electron_affinity_eV": 4.57}, "film": {"formula": "Bi2Te3", "space_group": "R-3m", "lattice_lengths_A": [4.393, 4.393, 31.582], "face": "(0001)", "cells_in_the_ending": 1, "outer_planes_before_relaxing": "Te, Bi at 1.7 Å", "on_the_relaxed_bare_face": "each element's outermost atom lies at a depth of 0.0 Å for Te and 1.6 Å for Bi", "note": "The lattice lengths are the unstrained crystal's, and the bare levels the strained film's.", "hse06_gap_eV": 0.08, "r2scan_rvv10_gap_without_spin_orbit_coupling_eV": 0.72, "spin_orbit_coupling_included": true, "bare_ionisation_energy_eV": 5.45, "bare_electron_affinity_eV": 5.37}, "fit": "7 cells of Bi₂Te₃(0001) on 9 of InSe(0001), with [1-540] along [11-20], in 126.3 Å² and 213 atoms; the film is strained by +3.9% and +3.9% in the plane and −5.3% along its normal", "values": {"valence_offset_eV": 0.23, "conduction_offset_eV": -0.81, "work_of_separation_J_per_m2": 0.2, "shortest_distance_across_A": 3.61, "interface_dipole_eV": -0.01, "alignment": "straddling (type I), with the lower conduction edge in Bi₂Te₃ and the higher valence edge in Bi₂Te₃"}, "standard_errors": {}, "definitions": {"valence_offset_eV": "The film's valence edge less the substrate's.", "conduction_offset_eV": "The film's conduction edge less the substrate's.", "work_of_separation_J_per_m2": "The energy to part the interface into two relaxed slabs, with the film still strained.", "shortest_distance_across_A": "The shortest distance between an atom of the substrate and one of the film.", "interface_dipole_eV": "How far joining raises the film's levels against the substrate's, from where a common vacuum level puts them."}, "search": ["the learned potential PET-MAD, with D3's dispersion, relaxed 32 placings, and has a work of separation of 0.21 J/m² for this one", "InSe ends, before relaxing and in one cell of its face, in Se, In at 1.3 Å", "Bi₂Te₃ ends, before relaxing and in one cell of its face, in Te, Bi at 1.7 Å"], "other_endings": [], "bonding": "shortest distance across 3.61 Å (Te–Se, the film's atom first); contacts within 1.17 times their covalent radii and 0.7 Å of both atoms' shortest: none", "structure": {"cell_A": [[12.077, 0.0, 0.0], [-6.038, 10.459, 0.0], [0.0, 0.0, 67.2]], "symbols": "Se In In Se Se In In Se Se In In Se Se In In Se Se In In Se Se In In Se Se In In Se Se In In Se Se In In Se Se In In Se Se In In Se Se In In Se Se In In Se Se In In Se Se In In Se Se In In Se Se In In Se Se In In Se Se In In Se Se In In Se Se In In Se Se In In Se Se In In Se Se In In Se Se In In Se Se In In Se Se In In Se Te Bi Te Bi Te Te Bi Te Bi Te Te Bi Te Bi Te Te Bi Te Bi Te Te Bi Te Bi Te Te Bi Te Bi Te Te Bi Te Bi Te Te Bi Te Bi Te Te Bi Te Bi Te Te Bi Te Bi Te Te Bi Te Bi Te Te Bi Te Bi Te Te Bi Te Bi Te Te Bi Te Bi Te Te Bi Te Bi Te Te Bi Te Bi Te Te Bi Te Bi Te Te Bi Te Bi Te Te Bi Te Bi Te Te Bi Te Bi Te Te Bi Te Bi Te", "substrate_atoms": 108, "positions_from_the_learned_potential_A": [[0.01, 2.33, 7.21], [2.02, 1.17, 8.48], [2.01, 1.16, 11.28], [0.0, 2.32, 12.55], [2.01, 1.16, 15.68], [0.0, 2.32, 16.94], [0.0, 2.32, 19.73], [2.01, 1.16, 21.0], [0.0, 2.32, 24.13], [2.02, 1.16, 25.4], [2.02, 1.13, 28.2], [-0.03, 2.28, 29.41], [-2.01, 5.82, 7.21], [0.01, 4.66, 8.48], [0.0, 4.65, 11.28], [-2.01, 5.81, 12.55], [0.0, 4.65, 15.68], [-2.01, 5.81, 16.94], [-2.01, 5.81, 19.73], [0.0, 4.65, 21.0], [-2.01, 5.81, 24.13], [0.0, 4.65, 25.38], [0.03, 4.62, 28.16], [-1.97, 5.8, 29.42], [-4.02, 9.3, 7.21], [-2.01, 8.14, 8.48], [-2.01, 8.13, 11.28], [-4.03, 9.3, 12.55], [-2.01, 8.13, 15.68], [-4.03, 9.3, 16.94], [-4.03, 9.3, 19.73], [-2.01, 8.13, 21.0], [-4.03, 9.3, 24.13], [-2.01, 8.14, 25.4], [-2.01, 8.15, 28.21], [-4.03, 9.28, 29.5], [4.03, 2.33, 7.21], [6.04, 1.17, 8.48], [6.04, 1.16, 11.28], [4.03, 2.32, 12.55], [6.04, 1.16, 15.68], [4.03, 2.32, 16.94], [4.03, 2.32, 19.73], [6.04, 1.16, 21.0], [4.03, 2.32, 24.13], [6.03, 1.16, 25.4], [6.01, 1.16, 28.2], [4.01, 2.32, 29.5], [2.02, 5.82, 7.21], [4.03, 4.66, 8.48], [4.03, 4.65, 11.28], [2.01, 5.81, 12.55], [4.03, 4.65, 15.68], [2.01, 5.81, 16.94], [2.01, 5.81, 19.73], [4.03, 4.65, 21.0], [2.01, 5.81, 24.13], [4.03, 4.65, 25.41], [4.05, 4.64, 28.22], [2.02, 5.77, 29.48], [0.01, 9.3, 7.21], [2.02, 8.14, 8.48], [2.01, 8.13, 11.28], [0.0, 9.3, 12.55], [2.01, 8.13, 15.68], [0.0, 9.3, 16.94], [0.0, 9.3, 19.73], [2.01, 8.13, 21.0], [0.0, 9.3, 24.13], [2.01, 8.13, 25.41], [1.98, 8.11, 28.21], [-0.0, 9.31, 29.5], [8.06, 2.33, 7.21], [10.07, 1.17, 8.48], [10.06, 1.16, 11.28], [8.05, 2.32, 12.55], [10.06, 1.16, 15.68], [8.05, 2.32, 16.94], [8.05, 2.32, 19.73], [10.06, 1.16, 21.0], [8.05, 2.32, 24.13], [10.06, 1.16, 25.38], [10.02, 1.14, 28.16], [8.04, 2.36, 29.41], [6.04, 5.82, 7.21], [8.06, 4.66, 8.48], [8.05, 4.65, 11.28], [6.04, 5.81, 12.55], [8.05, 4.65, 15.68], [6.04, 5.81, 16.94], [6.04, 5.81, 19.73], [8.05, 4.65, 21.0], [6.04, 5.81, 24.13], [8.05, 4.65, 25.38], [8.05, 4.69, 28.16], [6.06, 5.83, 29.48], [4.03, 9.3, 7.21], [6.04, 8.14, 8.48], [6.04, 8.13, 11.28], [4.03, 9.3, 12.55], [6.04, 8.13, 15.68], [4.03, 9.3, 16.94], [4.03, 9.3, 19.73], [6.04, 8.13, 21.0], [4.03, 9.3, 24.13], [6.04, 8.14, 25.41], [6.02, 8.15, 28.21], [3.98, 9.3, 29.48], [-3.86, 8.48, 59.99], [6.49, 6.48, 58.37], [-3.0, 5.98, 56.37], [-3.86, 8.47, 54.42], [6.49, 6.48, 52.8], [-3.0, 5.98, 49.97], [7.35, 3.99, 48.34], [6.49, 6.48, 46.4], [-3.0, 5.98, 44.45], [7.35, 3.99, 42.83], [6.49, 6.48, 40.0], [-3.0, 5.98, 38.37], [-3.86, 8.49, 36.42], [6.47, 6.48, 34.46], [-3.05, 5.99, 32.85], [3.9, 6.98, 59.99], [2.17, 4.99, 58.37], [4.76, 4.49, 56.37], [3.9, 6.98, 54.42], [2.18, 4.98, 52.8], [4.76, 4.48, 49.97], [3.04, 2.49, 48.34], [2.18, 4.98, 46.4], [4.77, 4.49, 44.45], [3.04, 2.49, 42.83], [2.18, 4.98, 40.0], [4.76, 4.48, 38.37], [3.91, 6.98, 36.47], [2.18, 5.01, 34.46], [4.75, 4.49, 32.82], [7.35, 3.99, 59.99], [5.63, 2.0, 58.37], [8.21, 1.5, 56.37], [7.35, 3.99, 54.42], [5.63, 1.99, 52.8], [8.21, 1.5, 49.97], [0.45, 9.96, 48.34], [5.63, 1.99, 46.4], [8.22, 1.5, 44.45], [0.45, 9.96, 42.83], [5.63, 1.99, 40.0], [8.21, 1.5, 38.37], [7.36, 3.98, 36.43], [5.62, 1.99, 34.43], [8.23, 1.45, 32.86], [-0.41, 5.49, 59.99], [9.94, 3.49, 58.37], [0.45, 2.99, 56.37], [-0.41, 5.48, 54.42], [9.94, 3.49, 52.8], [0.45, 2.99, 49.97], [10.8, 1.0, 48.34], [9.94, 3.49, 46.4], [0.45, 2.99, 44.45], [10.8, 1.0, 42.83], [9.94, 3.49, 40.0], [0.45, 2.99, 38.37], [-0.42, 5.49, 36.42], [9.94, 3.5, 34.45], [0.48, 3.05, 32.86], [3.04, 2.5, 59.99], [1.31, 0.51, 58.37], [3.9, 0.01, 56.37], [3.04, 2.49, 54.42], [1.31, 0.5, 52.8], [3.9, 0.0, 49.97], [-3.86, 8.47, 48.34], [1.31, 0.5, 46.4], [3.9, 0.0, 44.45], [-3.86, 8.47, 42.83], [1.31, 0.5, 40.0], [3.9, 0.0, 38.37], [3.05, 2.49, 36.43], [1.34, 0.5, 34.43], [3.91, 0.01, 32.78], [0.45, 9.97, 59.99], [-1.28, 7.98, 58.37], [1.31, 7.48, 56.37], [0.45, 9.96, 54.42], [-1.27, 7.97, 52.8], [1.31, 7.47, 49.97], [-0.41, 5.48, 48.34], [-1.27, 7.97, 46.4], [1.32, 7.47, 44.45], [-0.41, 5.48, 42.83], [-1.27, 7.97, 40.0], [1.31, 7.47, 38.37], [0.45, 9.96, 36.42], [-1.27, 7.99, 34.42], [1.32, 7.49, 32.82], [10.8, 1.01, 59.99], [3.04, 9.47, 58.37], [5.63, 8.97, 56.37], [10.8, 1.0, 54.42], [3.04, 9.46, 52.8], [5.63, 8.97, 49.97], [3.9, 6.98, 48.34], [3.04, 9.46, 46.4], [5.63, 8.97, 44.45], [3.9, 6.97, 42.83], [3.04, 9.47, 40.0], [5.63, 8.97, 38.37], [10.82, 1.01, 36.42], [3.05, 9.45, 34.46], [5.65, 8.96, 32.83]], "relaxed_positions_A": [[0.01, 2.33, 7.21], [2.02, 1.17, 8.48], [2.01, 1.16, 11.28], [0.0, 2.32, 12.55], [2.01, 1.16, 15.68], [0.0, 2.32, 16.94], [0.0, 2.32, 19.73], [2.01, 1.16, 21.0], [0.0, 2.32, 24.13], [2.02, 1.16, 25.4], [2.03, 1.14, 28.19], [-0.03, 2.28, 29.39], [-2.01, 5.82, 7.21], [0.01, 4.66, 8.48], [0.0, 4.65, 11.28], [-2.01, 5.81, 12.55], [0.0, 4.65, 15.68], [-2.01, 5.81, 16.94], [-2.01, 5.81, 19.73], [0.0, 4.65, 21.0], [-2.01, 5.81, 24.13], [0.0, 4.65, 25.38], [0.03, 4.62, 28.16], [-1.97, 5.8, 29.41], [-4.02, 9.3, 7.21], [-2.01, 8.14, 8.48], [-2.01, 8.13, 11.28], [-4.03, 9.3, 12.55], [-2.01, 8.13, 15.68], [-4.03, 9.3, 16.94], [-4.03, 9.3, 19.73], [-2.01, 8.13, 21.0], [-4.03, 9.3, 24.13], [-2.01, 8.14, 25.4], [-2.01, 8.15, 28.19], [-4.03, 9.28, 29.48], [4.03, 2.33, 7.21], [6.04, 1.17, 8.48], [6.04, 1.16, 11.28], [4.03, 2.32, 12.55], [6.04, 1.16, 15.68], [4.03, 2.32, 16.94], [4.03, 2.32, 19.73], [6.04, 1.16, 21.0], [4.03, 2.32, 24.13], [6.03, 1.16, 25.4], [6.01, 1.16, 28.19], [4.01, 2.32, 29.48], [2.02, 5.82, 7.21], [4.03, 4.66, 8.48], [4.03, 4.65, 11.28], [2.01, 5.81, 12.55], [4.03, 4.65, 15.68], [2.01, 5.81, 16.94], [2.01, 5.81, 19.73], [4.03, 4.65, 21.0], [2.01, 5.81, 24.13], [4.03, 4.65, 25.4], [4.05, 4.64, 28.2], [2.02, 5.78, 29.46], [0.01, 9.3, 7.21], [2.02, 8.14, 8.48], [2.01, 8.13, 11.28], [0.0, 9.3, 12.55], [2.01, 8.13, 15.68], [0.0, 9.3, 16.94], [0.0, 9.3, 19.73], [2.01, 8.13, 21.0], [0.0, 9.3, 24.13], [2.01, 8.13, 25.4], [1.99, 8.11, 28.2], [0.0, 9.31, 29.48], [8.06, 2.33, 7.21], [10.07, 1.17, 8.48], [10.06, 1.16, 11.28], [8.05, 2.32, 12.55], [10.06, 1.16, 15.68], [8.05, 2.32, 16.94], [8.05, 2.32, 19.73], [10.06, 1.16, 21.0], [8.05, 2.32, 24.13], [10.06, 1.16, 25.38], [10.03, 1.14, 28.15], [8.04, 2.36, 29.39], [6.04, 5.82, 7.21], [8.06, 4.66, 8.48], [8.05, 4.65, 11.28], [6.04, 5.81, 12.55], [8.05, 4.65, 15.68], [6.04, 5.81, 16.94], [6.04, 5.81, 19.73], [8.05, 4.65, 21.0], [6.04, 5.81, 24.13], [8.05, 4.65, 25.38], [8.05, 4.69, 28.16], [6.05, 5.83, 29.46], [4.03, 9.3, 7.21], [6.04, 8.14, 8.48], [6.04, 8.13, 11.28], [4.03, 9.3, 12.55], [6.04, 8.13, 15.68], [4.03, 9.3, 16.94], [4.03, 9.3, 19.73], [6.04, 8.13, 21.0], [4.03, 9.3, 24.13], [6.04, 8.14, 25.4], [6.02, 8.15, 28.2], [3.99, 9.3, 29.45], [-3.86, 8.48, 60.04], [6.49, 6.49, 58.42], [-3.0, 5.99, 56.42], [-3.86, 8.47, 54.47], [6.49, 6.48, 52.85], [-3.0, 5.98, 50.02], [7.36, 3.99, 48.39], [6.49, 6.48, 46.45], [-2.99, 5.98, 44.5], [7.36, 3.99, 42.87], [6.49, 6.48, 40.05], [-3.0, 5.98, 38.42], [-3.86, 8.48, 36.44], [6.48, 6.48, 34.49], [-3.05, 5.98, 32.88], [3.9, 6.98, 60.04], [2.18, 4.99, 58.42], [4.77, 4.49, 56.42], [3.91, 6.98, 54.47], [2.18, 4.99, 52.85], [4.77, 4.49, 50.02], [3.04, 2.5, 48.39], [2.18, 4.99, 46.45], [4.77, 4.49, 44.5], [3.04, 2.5, 42.87], [2.18, 4.99, 40.05], [4.77, 4.49, 38.42], [3.91, 6.98, 36.48], [2.19, 5.0, 34.49], [4.76, 4.49, 32.85], [7.36, 4.0, 60.04], [5.63, 2.0, 58.42], [8.22, 1.5, 56.42], [7.36, 3.99, 54.47], [5.63, 2.0, 52.85], [8.22, 1.5, 50.02], [0.45, 9.97, 48.39], [5.63, 2.0, 46.45], [8.22, 1.5, 44.5], [0.46, 9.97, 42.87], [5.63, 2.0, 40.05], [8.22, 1.5, 38.42], [7.35, 3.98, 36.44], [5.62, 1.99, 34.47], [8.24, 1.46, 32.89], [-0.41, 5.49, 60.04], [9.94, 3.5, 58.42], [0.45, 3.0, 56.42], [-0.41, 5.49, 54.47], [9.94, 3.49, 52.85], [0.45, 2.99, 50.02], [10.81, 1.0, 48.39], [9.94, 3.49, 46.45], [0.46, 3.0, 44.5], [10.81, 1.0, 42.87], [9.94, 3.49, 40.05], [0.45, 2.99, 38.42], [-0.42, 5.49, 36.44], [9.94, 3.49, 34.5], [0.48, 3.04, 32.89], [3.04, 2.5, 60.04], [1.32, 0.51, 58.42], [3.9, 0.01, 56.42], [3.04, 2.5, 54.47], [1.32, 0.5, 52.85], [3.91, 0.01, 50.02], [-3.86, 8.47, 48.39], [1.32, 0.5, 46.45], [3.91, 0.01, 44.5], [-3.86, 8.47, 42.87], [1.32, 0.5, 40.05], [3.9, 0.01, 38.42], [3.05, 2.49, 36.44], [1.33, 0.5, 34.47], [3.91, 0.01, 32.82], [0.45, 9.97, 60.04], [-1.27, 7.98, 58.42], [1.32, 7.48, 56.42], [0.46, 9.97, 54.47], [-1.27, 7.97, 52.85], [1.32, 7.48, 50.02], [-0.41, 5.48, 48.39], [-1.27, 7.97, 46.45], [1.32, 7.48, 44.5], [-0.41, 5.48, 42.87], [-1.27, 7.97, 40.05], [1.32, 7.48, 38.42], [0.45, 9.96, 36.44], [-1.28, 7.99, 34.46], [1.32, 7.48, 32.85], [10.81, 1.01, 60.04], [3.04, 9.47, 58.42], [5.63, 8.97, 56.42], [10.81, 1.0, 54.47], [3.04, 9.47, 52.85], [5.63, 8.97, 50.02], [3.9, 6.98, 48.39], [3.04, 9.47, 46.45], [5.63, 8.97, 44.5], [3.91, 6.98, 42.87], [3.04, 9.47, 40.05], [5.63, 8.97, 38.42], [10.82, 1.0, 36.44], [3.05, 9.45, 34.49], [5.65, 8.96, 32.85]], "largest_force_eV_per_A": 0.03}, "notes_on_the_results": {"warnings": ["Spin–orbit coupling may close or invert Bi₂Te₃'s gap, so its edges may be out by a few tenths of an eV.", "The comparison with measurements had no search of the whole zone, and took every spin–orbit shift from r²SCAN, so it doesn't test how the edges of Bi₂Te₃ are found here."]}, "run_times": ["structure search with the learned potential PET-MAD and D3 (213 atoms): 226 s on 16 vCPUs (AMD EPYC).", "r²SCAN+rVV10 potentials and edges of a bulk crystal in our DFT code, 2 runs (5 to 8 atoms): 7 to 8 s each on 16 vCPUs (AMD EPYC, Intel Xeon).", "HSE06 band edges of a bulk crystal in our DFT code, 2 runs (5 to 8 atoms): 10 to 14 s each on 16 vCPUs (AMD EPYC, Intel Xeon).", "r²SCAN+rVV10 relaxation of a slab in our DFT code, 3 runs (105 to 213 atoms): 115 to 902 s each on 16 vCPUs (AMD EPYC).", "r²SCAN+rVV10 single point of a slab in our DFT code, 3 runs (105 to 213 atoms): 64 to 645 s each on 16 vCPUs (AMD EPYC, Intel Xeon).", "HSE06 band edges of InSe, at listed points and over the zone, in our DFT code (8 atoms): 12 s on 16 vCPUs (Intel Xeon).", "HSE06 band edges of Bi₂Te₃, at listed points and over the zone, in our DFT code (5 atoms): 14 s on 16 vCPUs (AMD EPYC).", "HSE06 band edges of Bi₂Te₃ over the zone, without and with spin–orbit coupling, each started from r²SCAN, in our DFT code (5 atoms): 174 s on 16 vCPUs (Intel Xeon)."]}